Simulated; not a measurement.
{"series": "The (111)[1-10] symmetric tilt boundary in C11b crystals", "what_changes": "the crystal", "about": "These values are gathered from the members' own records, and the series may have further members that aren't given here. A pair of members is compared in the methods that have both. The methods disagree on it if two put it in opposite orders, each by more than any stated margin, and it's otherwise too close to tell if one is within that margin. Signs are counted likewise. A percentage is null where the mean size is within the margin. Agreement between methods doesn't show that they're right.", "quantities": [{"quantity": "the boundary's energy, in J/m²"}, {"quantity": "the work of separation, in J/m²"}, {"quantity": "the excess volume, in Å³/Å²", "methods_and_checks": ["DFT at 0 K in the DFT code, on the lowest form that a search with potentials found, but for any that was set aside. r²SCAN relaxed it, and PBEsol and RPBE are single points, scaled to their own bulk volumes. The boundary has the crystal's own composition. The parted faces keep the boundary's repeat, with no larger reconstruction, and may keep part of the boundary. A larger repeat or a further search may find a weaker cut. Our energies of conducting compounds' boundaries have no lab check, as we found no usable measurement."], "members": [{"member": "MoSi2", "r²SCAN": 0.29}, {"member": "WSi2", "r²SCAN": 0.29}]}]}